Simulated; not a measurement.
{"material": "Fm-3m ScAs(100) on Cmc2₁ ZrGeTe₄(010)", "family": "metals on semiconductors and insulators", "design": {"substrate": "ZrGeTe4", "film": "ScAs", "fit": 1}, "method": "One abrupt interface between two stoichiometric slabs in vacuum, at 0 K, with the film strained to the substrate. Indices are on the axes of each space group's standard setting. Each crystal was relaxed beforehand in r²SCAN+rVV10 in VASP. The learned potential PET-MAD ranked its faces and endings, and with D3 chose the arrangement, and but for magnetic metals and some other magnets set the film's thinning and inner displacements and each slab's far face, which DFT holds as they are. r²SCAN+rVV10 in our DFT code (PAW, 480 eV, dipole correction) relaxed up to 6 Å on each side of the interface, and the same atoms of each slab alone, for up to three pairs of endings. The values are those of the pair with the highest work of separation less the cost of its two cuts, which is the potential's less what the bare slabs gain in DFT. Band edges are those of the unstrained bulk crystals in HSE06, plus any spin–orbit shift from r²SCAN in VASP, lined up by the atoms' potentials in each slab's middle, and followed to the interface along any field there.", "check_against_measurements": {"summary": "The barriers were compared with published measurements on 249 pairs, whatever face was measured and with a pair's two barriers related by its measured gap, and were 0.45 eV off for electrons and 0.53 for holes (root mean square), with the largest misses on wide gaps. Their differences between two substrates under one metal beat predicting none, though for electrons only narrowly without the gaps of over 5 eV, but those between two metals on one substrate didn't: they were 0.44 eV off against 0.38, though 70% of those measured at 0.2 eV or more had the right sign. The works were compared with those of 62 pairs, mostly from liquid drops on ceramics or glass and then raised by 28% (the median by which the solid metals' calculated surface energies exceed their liquids' measured surface tensions), and were 0.76 J/m² too high on average, most of all on nitrides, SiC and diamond, and their differences were worse than predicting none (1.04 against 0.54 J/m²). The dipole is unchecked. Where two metals' barriers were calculated to differ by 0.65 eV or more, the measured difference was typically a third of that, so a ranking of metals is the calculation's, and may not hold in real contacts. The 25 electron barriers that were calculated at 0.6 eV or less, with 1.5 eV or more for holes, were 0.5 eV too low on average. About a fifth of the library was added after this comparison: most of its magnets, ordered alloys and semimetals, every crystal of over 24 atoms, and those with Pr, Nd or a noble gas. Eleven electron barriers with those metals, seven of them Cr's, were then 0.77 eV off, or 0.43 without Cr on BN, which was 2.2 eV too low. Three more were stopped unfinished.", "properties": {"electron barrier": {"bar": "missed, with an error in a change of substrate of 0.63 eV, against a bar of 0.40 and 1.31 for predicting no change", "least_change_taken_as_resolved": "0.65 eV"}, "hole barrier": {"bar": "missed, with an error in a change of substrate of 0.80 eV, against a bar of 0.40 and 1.71 for predicting no change", "least_change_taken_as_resolved": "0.8 eV"}}, "failed": {"a barrier's change between two metals on one substrate": "an error of 0.44 eV, against a bar of 0.40 and 0.38 for predicting no change", "work of separation": "an error in a change of 1.04 J/m², against a bar of 0.45 and 0.54 for predicting no change"}}, "known_limit": "Against measurements of liquid metals on crystals with a gap, this method's works of separation did worse than predicting no change. They are those of ideal, clean faces, and can be many times the measured ones, above all on diamond, SiC and nitrides. Our DFT code often warns that a k-mesh, which is shifted off Γ, lacks the crystal's symmetry. For 107 bulk crystals with that warning, the HSE06 gaps were within 0.1 eV of VASP's. Its effect on the slabs is untested.", "warnings": ["Spin–orbit coupling may close or invert ZrGeTe₄'s gap, which these edges don't allow for, so they may be out by a few tenths of an eV.", "Nothing tests how far the two crystals would react in time, or whether this interface could be grown. Other faces, endings or oxygen contents can give very different values."], "caution": "Some of these results are doubtful; see the notes after them.", "substrate": {"formula": "ZrGeTe4", "space_group": "Cmc2_1", "lattice_lengths_A": [3.995, 16.255, 11.091], "face": "(010)", "cells_in_the_ending": 1, "outer_planes_before_relaxing": "Te, Te at 1.3 Å, Te at 1.7 Å, Zr at 2.2 Å", "on_the_relaxed_bare_face": "each element's outermost atom lies at a depth of 0.0 Å for Te, 2.2 Å for Zr and 3.4 Å for Ge", "hse06_gap_eV": 0.64, "r2scan_rvv10_gap_without_spin_orbit_coupling_eV": 0.45, "spin_orbit_coupling_included": true, "bare_ionisation_energy_eV": 4.75, "bare_electron_affinity_eV": 4.12}, "film": {"formula": "ScAs", "space_group": "Fm-3m", "lattice_lengths_A": [5.47, 5.47, 5.47], "face": "(100)", "cells_in_the_ending": 1, "outer_planes_before_relaxing": "ScAs, ScAs at 2.7 Å", "on_the_relaxed_bare_face": "each element's outermost atom lies at a depth of 0.0 Å for As and 0.2 Å for Sc", "note": "The lattice lengths are the unstrained crystal's, and the bare levels the strained film's.", "bare_work_function_eV": 4.3}, "fit": "3 cells of ScAs(100) on 1 of ZrGeTe₄(010), with [011] along [100], in 44.3 Å² and 66 atoms; the film is strained by +3.3% and −4.4% in the plane and +0.4% along its normal", "values": {"electron_barrier_eV": 0.14, "hole_barrier_eV": 0.49, "work_of_separation_J_per_m2": 0.36, "shortest_distance_across_A": 2.95, "interface_dipole_eV": 0.04}, "standard_errors": {"electron_barrier_eV": 0.2, "hole_barrier_eV": 0.2, "interface_dipole_eV": 0.2}, "definitions": {"electron_barrier_eV": "The substrate's conduction edge less the Fermi level.", "hole_barrier_eV": "The Fermi level less the substrate's valence edge.", "work_of_separation_J_per_m2": "The energy to part the interface into two relaxed slabs, with the film still strained.", "shortest_distance_across_A": "The shortest distance between an atom of the substrate and one of the film.", "interface_dipole_eV": "How far joining raises the film's levels against the substrate's, from where a common vacuum level puts them.", "standard_errors": "Rough allowances for tied endings, a field in a slab, charge in r²SCAN's bands or a semimetal's gap on the k-mesh. They aren't statistical, and leave out the method's own error."}, "search": ["the learned potential PET-MAD, with D3's dispersion, relaxed 32 placings, and has a work of separation of 0.43 J/m² for this one", "ZrGeTe₄ ends, before relaxing and in one cell of its face, in Te, Te at 1.3 Å, Te at 1.7 Å, Zr at 2.2 Å", "ScAs ends, before relaxing and in one cell of its face, in ScAs, ScAs at 2.7 Å"], "other_endings": [], "bonding": "shortest distance across 2.95 Å (Sc–Te, the film's atom first); contacts within 1.17 times their covalent radii and 0.7 Å of both atoms' shortest: Sc–Te 2.3 per nm² at 2.95 Å", "structure": {"cell_A": [[3.995, 0.0, 0.0], [0.0, 11.091, 0.0], [0.0, 0.0, 50.4]], "symbols": "Te Te Te Zr Te Ge Ge Te Zr Te Te Te Te Te Te Zr Te Ge Ge Te Zr Te Te Te Te Te Te Zr Te Ge Ge Te Zr Te Te Te Sc As Sc As Sc As Sc As Sc As Sc As Sc As Sc As Sc As Sc As Sc As Sc As Sc As Sc As Sc As", "substrate_atoms": 36, "positions_from_the_learned_potential_A": [[0.01, 10.73, 6.55], [0.0, 2.08, 7.79], [1.99, 8.04, 8.15], [2.0, 0.02, 8.67], [2.0, 4.7, 9.79], [3.99, 7.69, 9.91], [2.0, 2.13, 10.59], [0.0, 10.26, 10.71], [4.0, 5.55, 11.82], [4.0, 2.52, 12.34], [2.0, 7.61, 12.67], [2.0, 5.22, 14.0], [2.0, 10.76, 14.6], [2.0, 2.07, 15.93], [0.0, 8.07, 16.26], [4.0, 0.01, 16.78], [0.0, 4.7, 17.91], [2.0, 7.66, 18.01], [0.0, 2.12, 18.71], [2.0, 10.24, 18.81], [2.0, 5.55, 19.95], [2.0, 2.52, 20.46], [4.0, 7.61, 20.8], [4.0, 5.22, 22.13], [4.0, 10.76, 22.72], [4.0, 2.07, 24.06], [2.0, 8.07, 24.39], [2.0, 0.0, 24.88], [1.99, 4.68, 25.96], [3.99, 7.71, 26.12], [1.99, 2.12, 26.79], [3.99, 10.25, 26.94], [3.99, 5.57, 27.97], [3.99, 2.48, 28.56], [2.0, 7.62, 28.98], [1.99, 5.07, 30.01], [1.99, 1.36, 43.66], [3.99, 10.6, 43.85], [3.99, 10.6, 41.04], [1.99, 1.35, 41.01], [1.99, 1.35, 38.29], [3.99, 10.59, 38.29], [3.98, 10.59, 35.52], [1.99, 1.35, 35.56], [1.99, 1.35, 32.89], [3.99, 10.6, 32.71], [1.99, 8.75, 43.66], [3.99, 6.9, 43.85], [3.99, 6.9, 41.04], [1.99, 8.75, 41.01], [1.99, 8.75, 38.29], [3.99, 6.9, 38.29], [3.98, 6.91, 35.54], [1.99, 8.76, 35.55], [1.99, 8.75, 32.86], [3.99, 6.92, 32.81], [1.99, 5.05, 43.66], [3.99, 3.2, 43.85], [3.99, 3.2, 41.04], [1.99, 5.05, 41.01], [1.99, 5.05, 38.29], [3.99, 3.2, 38.29], [3.98, 3.2, 35.53], [1.99, 5.05, 35.6], [1.99, 5.06, 32.94], [3.99, 3.19, 32.76]], "relaxed_positions_A": [[0.01, 10.73, 6.55], [0.0, 2.08, 7.79], [1.99, 8.04, 8.15], [2.0, 0.02, 8.67], [2.0, 4.7, 9.79], [3.99, 7.69, 9.91], [2.0, 2.13, 10.59], [0.0, 10.26, 10.71], [4.0, 5.55, 11.82], [4.0, 2.52, 12.34], [2.0, 7.61, 12.67], [2.0, 5.22, 14.0], [2.0, 10.76, 14.6], [2.0, 2.07, 15.93], [0.0, 8.07, 16.26], [4.0, 0.01, 16.78], [0.0, 4.7, 17.91], [2.0, 7.66, 18.01], [0.0, 2.12, 18.71], [2.0, 10.24, 18.81], [2.0, 5.55, 19.95], [2.0, 2.52, 20.46], [4.0, 7.61, 20.8], [4.0, 5.22, 22.13], [4.0, 10.76, 22.72], [4.0, 2.07, 24.06], [2.0, 8.07, 24.39], [2.0, 0.0, 24.9], [2.0, 4.67, 25.98], [4.0, 7.69, 26.13], [2.0, 2.11, 26.82], [4.0, 10.24, 26.94], [3.99, 5.55, 28.0], [3.99, 2.48, 28.59], [2.0, 7.61, 28.95], [2.0, 5.1, 30.08], [1.99, 1.37, 43.73], [3.99, 10.61, 43.92], [3.99, 10.61, 41.11], [1.99, 1.37, 41.09], [1.99, 1.36, 38.37], [3.99, 10.61, 38.37], [3.99, 10.6, 35.59], [1.99, 1.36, 35.63], [1.99, 1.35, 32.98], [3.99, 10.6, 32.77], [1.99, 8.76, 43.73], [3.99, 6.91, 43.92], [3.99, 6.91, 41.11], [1.99, 8.76, 41.09], [1.99, 8.76, 38.37], [3.99, 6.91, 38.37], [3.99, 6.91, 35.62], [1.99, 8.76, 35.64], [1.99, 8.76, 32.97], [3.99, 6.92, 32.85], [1.99, 5.07, 43.73], [3.99, 3.21, 43.92], [3.99, 3.22, 41.11], [1.99, 5.06, 41.09], [1.99, 5.06, 38.37], [3.99, 3.21, 38.37], [3.99, 3.21, 35.61], [1.99, 5.06, 35.68], [1.99, 5.06, 33.04], [3.99, 3.2, 32.81]], "largest_force_eV_per_A": 0.018}, "notes_on_the_results": {"warnings": ["The Fermi level has reached r²SCAN's own conduction band, whose carriers hold it back, so the barriers are less sure. The edges are read just behind the relaxed atoms.", "ScAs has few states at its Fermi level, which its faces, strain or doping can therefore move, and it's calculated without spin–orbit coupling."]}, "run_times": ["structure search with the learned potential PET-MAD and D3 (66 atoms): 106 s on 16 vCPUs (AMD EPYC).", "r²SCAN+rVV10 potentials and edges of a bulk crystal in our DFT code (12 atoms): 12 s on 16 vCPUs (AMD EPYC).", "HSE06 band edges of a bulk crystal in our DFT code (12 atoms): 29 s on 16 vCPUs (AMD EPYC).", "r²SCAN+rVV10 relaxation of a slab in our DFT code, 3 runs (30 to 66 atoms): 33 to 254 s each on 16 vCPUs (AMD EPYC, Intel Xeon).", "r²SCAN+rVV10 single point of a slab in our DFT code (66 atoms): 382 s on 60 vCPUs (Intel Xeon).", "r²SCAN+rVV10 single point of a slab in our DFT code, 2 runs (30 to 36 atoms): 52 to 100 s each on 16 vCPUs (AMD EPYC)."]}